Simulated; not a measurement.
{"subject": "Segregation of Ge to the Σ3 (112)[1-10] symmetric tilt boundary of Mo (bcc)", "series": ["Guests at the Σ3 (112)[1-10] symmetric tilt boundary of Mo (bcc), in which the guest changes", "Ge at the grain boundaries of Mo (bcc), in which the boundary changes", "Ge at the Σ3 (112)[1-10] symmetric tilt boundary of bcc metals, in which the host changes"], "method": "Plane-wave PAW r²SCAN, at a cutoff of 450 eV, with no spin–orbit coupling, zero-point energy or entropy. The periodic cell has 120 sites and one guest for every 0.73 nm² of the boundary, 8.9 Å from its images. Its size is fixed, and its second boundary, whose atoms are held, is 12.9 Å away. The learned potential PET-MAD proposed forms at the boundary from 18 starts. r²SCAN relaxed 3 of those forms, mostly the likeliest to be lowest. The perfect crystal, in a cell of 128 sites, was searched likewise. The starts had the guest both on sites and in holes, and an atom that it replaces goes to the perfect crystal. A guest beside a vacancy wasn't tried, and a large one may lie lower there. Relaxations ran to 0.015 eV/Å, looser than the program's default, on 6 k-points with a Gaussian smearing of 0.25 eV. Each energy is a single point on 30 k-points, at a smearing of 0.15 eV, with a search for lower electronic states, extrapolated to no smearing. In those the program solves a few k-points and interpolates to the rest, which isn't its default, and the search's trials take a coarser mesh. The other cells' meshes are about as dense. The other methods are such single points on r²SCAN's lowest structures, scaled to their own volume of Mo: PBEsol (300 eV, lengths × 0.9932) and RPBE (300 eV, lengths × 1.008). Neighbours are an element's atoms up to 1.25 times as far as its nearest. A segregation energy is a form's energy less that of the guest's lowest form in the perfect crystal, so a negative one means that the boundary binds it. Whether the guest would dissolve or precipitate isn't tested.", "known_errors": "In our tests on 14 cases in metals, twice the area moved the lowest segregation energy by 0.04 eV on average (6% of the mean size, and at most 0.20 eV), and the change in the work of separation by 0.05 eV on average (5% of the mean size, and at most 0.39 eV). Harder searches on other potentials found a form over 0.05 eV lower, in the bulk or at the boundary, in none of 40 random cases, and on the faces in 1 of 40.", "lab_check": "This sort missed its lab check, of segregation energies in metals. Differences between guests' enthalpies in one metal were off by 0.43 eV, or 139% of their measured size. The median of three of our higher-energy boundaries stood for a polycrystal. Ours is the lowest site's energy at 0 K, while a measurement is made hot, and averages over many sites.", "clean_boundary": {"method": "r²SCAN", "crystal": "bcc", "sigma": 3, "disorientation_deg": 60.0, "energy_J_m2": 0.627, "excess_volume_A": 0.07, "work_of_separation_J_m2": 5.64, "roomiest_hole_radius_A": 1.95, "roomiest_hole_radius_in_the_bulk_A": 1.76, "repeat_in_coincidence_cells": 1, "found_by": "A search of 3,682 trials on interatomic potentials, ranked by the learned PET-MAD, varied the grains' slide, the boundary's number of atoms and its repeat, at the crystal's composition. r²SCAN relaxed the lowest candidates, and this is the lowest of those that ended soundly, or the simplest that ties with it."}, "in_the_perfect_crystal": [{"form": "in place of Mo", "r²SCAN": {"site_without_the_guest": {"neighbours": "14 Mo at a mean 2.91 Å", "Voronoi_volume_A3": 15.6}, "guest_to_neighbours_A": {"Mo": [2.75, 2.75, 2.75, 2.75, 2.76, 2.76, 2.76, 2.76, 3.12, 3.12, 3.12, 3.12, 3.12, 3.12]}, "guest_Voronoi_volume_A3": 15.9, "largest_move_of_the_host_A": 0.03, "guest_Bader_charge_e": -0.57}}], "at_the_boundary": [{"form": "in place of Mo, 1.4 Å from the plane", "such_places_per_nm2": 16.45, "r²SCAN": {"site_without_the_guest": {"neighbours": "13 Mo at a mean 2.89 Å", "Voronoi_volume_A3": 15.9}, "guest_to_neighbours_A": {"Mo": [2.69, 2.7, 2.71, 2.71, 2.75, 2.77, 2.8, 2.81, 3.05, 3.1, 3.1, 3.16, 3.16]}, "guest_Voronoi_volume_A3": 15.9, "largest_move_of_the_host_A": 0.06, "guest_Bader_charge_e": -0.6, "segregation_energy_eV": -0.26}}, {"form": "in place of Mo, on the plane (the roomiest site)", "such_places_per_nm2": 8.22, "r²SCAN": {"site_without_the_guest": {"neighbours": "14 Mo at a mean 2.94 Å", "Voronoi_volume_A3": 16.2}, "guest_to_neighbours_A": {"Mo": [2.74, 2.74, 2.75, 2.76, 2.78, 2.79, 2.79, 2.79, 3.12, 3.12, 3.13, 3.13, 3.21, 3.22]}, "guest_Voronoi_volume_A3": 16.2, "largest_move_of_the_host_A": 0.07, "guest_Bader_charge_e": -0.58, "segregation_energy_eV": -0.1}}, {"form": "in place of Mo, 2.6 Å from the plane (the tightest site)", "such_places_per_nm2": 16.45, "r²SCAN": {"site_without_the_guest": {"neighbours": "14 Mo at a mean 2.91 Å", "Voronoi_volume_A3": 15.6}, "guest_to_neighbours_A": {"Mo": [2.74, 2.74, 2.75, 2.76, 2.76, 2.77, 2.77, 2.77, 3.1, 3.1, 3.11, 3.11, 3.13, 3.17]}, "guest_Voronoi_volume_A3": 15.9, "largest_move_of_the_host_A": 0.05, "guest_Bader_charge_e": -0.58, "segregation_energy_eV": 0.04}}], "lowest_form": {"segregation_energy_eV": {"r²SCAN": -0.26, "PBEsol": -0.22, "RPBE": -0.24}, "agreement": "The methods agree on the sign. In r²SCAN, PBEsol and RPBE the boundary binds the guest. They span 0.04 eV, or 15% of the largest."}, "cohesion": {"method": "The cell is parted at the weakest cut that was found for the clean boundary (others may be as weak) by 13 Å of vacuum, with a dipole correction, and relaxed. The change in the work of separation is the guest's energy on the faces less that in its lowest form at the boundary (Rice and Wang's measure), so a positive one strengthens it and a negative one embrittles it. This is ideal brittle parting, with no plasticity, and it matters only as far as the guest gathers there. r²SCAN relaxed 2 of the potential's forms on the faces.", "lab_check": "This sort passed its lab check, of the sign of a guest's effect on cohesion in metals. Most of those measurements are loose, and the size of the change is unchecked.", "with_the_guest_in_its_lowest_form_on_or_just_under_either_face": {"form": "in place of Mo, in the outermost plane of a face", "r²SCAN": {"site_without_the_guest": {"neighbours": "8 Mo at a mean 2.80 Å"}, "guest_to_neighbours_A": {"Mo": [2.68, 2.73, 2.73, 2.74, 2.74, 3.02, 3.02, 3.12]}, "largest_move_of_the_host_A": 0.09, "guest_Bader_charge_e": -0.62, "change_in_work_function_eV": 0.06, "segregation_energy_eV": -1.95}, "change_in_work_of_separation_eV_per_guest": {"r²SCAN": -1.69, "PBEsol": -1.61, "RPBE": -1.59}, "at_this_coverage": {"r²SCAN": {"J_m2": -0.37, "percent_of_the_clean_work": -6.6}}, "agreement": "The methods agree on the sign. In r²SCAN, PBEsol and RPBE it lowers the work of separation of the boundary. They span 0.10 eV, or 6% of the largest."}, "with_the_guest_left_where_that_cut_finds_it": "the same form"}, "structure": {"about": "The lowest form at the boundary, relaxed in r²SCAN, in Å, from the guest outwards. The boundary is normal to z.", "cell": [[8.912, 0.0, 0.0], [4.456, 8.186, 0.0], [0.0, 0.0, 25.87]], "atoms": "Ge 0.00 0.00 0.00; Mo 0.00 -0.05 2.69; Mo 0.00 -0.94 -2.53; Mo -2.25 0.90 -1.23; Mo 2.25 0.90 -1.23; Mo 0.00 2.75 0.04; Mo 0.00 -2.77 0.04; Mo 2.22 -0.97 1.40; Mo -2.23 -0.97 1.40; Mo 0.00 1.79 -2.47; Mo 2.20 -1.83 -1.20; Mo -2.20 -1.84 -1.20; Mo 2.22 1.77 1.38; Mo -2.23 1.77 1.38; Mo 0.00 2.70 2.76; Mo 0.00 -2.79 2.77; Mo -2.23 -0.02 -3.79; Mo 2.24 -0.02 -3.79; Mo 2.23 3.62 -1.21; Mo -2.23 3.62 -1.22; Mo 0.00 -3.66 -2.50; Mo -4.46 -0.01 0.02; Mo 2.23 -3.69 1.41; Mo -2.23 -3.69 1.41; Mo 2.22 0.86 4.00; Mo -2.23 0.86 4.00; Mo 2.22 -1.87 4.00; Mo -2.23 -1.87 4.00; Mo -2.22 2.71 -3.78; Mo 0.00 0.89 -5.08; Mo 2.22 2.72 -3.78; Mo -2.23 -2.75 -3.78; Mo 2.23 -2.75 -3.78; Mo -4.45 -0.93 -2.50; Mo 4.45 2.74 0.04; Mo -4.46 -2.73 0.04; Mo -4.46 -0.06 2.73; Mo 0.00 -0.95 5.27; Mo 0.00 -1.84 -5.08; Mo 4.46 1.81 -2.51; Mo 0.00 1.77 5.27; Mo 2.22 3.59 4.01; Mo -2.23 3.59 4.01; Mo 4.45 2.66 2.74; Mo -4.46 -2.76 2.75; Mo 0.00 3.61 -5.05; Mo -4.45 -3.63 -2.49; Mo 0.00 -3.68 5.29; Mo -2.23 -0.94 -6.36; Mo 2.23 -0.94 -6.36; Mo 4.46 0.89 -5.07; Mo 2.23 -0.04 6.56; Mo -2.23 -0.04 6.56; Mo -2.22 1.79 -6.36; Mo -4.46 -0.95 5.28; Mo 2.23 1.79 -6.36; Mo -4.45 -1.84 -5.07; Mo 4.46 1.77 5.27; Mo -2.22 2.69 6.57; Mo 2.23 2.69 6.57; Mo 2.23 -2.77 6.57; Mo -2.23 -2.77 6.57; Mo 0.00 -0.04 -7.64; Mo 4.46 3.61 -5.07; Mo -2.23 -3.66 -6.36; Mo 2.23 -3.66 -6.36; Mo -4.46 -3.67 5.29; Mo 0.00 0.86 7.85; Mo 0.00 -1.86 7.86; Mo 0.00 2.70 -7.64; Mo 0.00 -2.77 -7.65; Mo 0.00 3.59 7.85; Mo -4.45 -0.04 -7.65; Mo 4.46 0.87 7.85; Mo -4.45 -1.86 7.86; Mo -2.22 0.89 -8.93; Mo 2.23 0.89 -8.93; Mo 4.46 2.69 -7.64; Mo -4.45 -2.77 -7.64; Mo -2.22 -1.84 -8.93; Mo 2.23 -1.84 -8.93; Mo -2.23 -0.95 9.15; Mo 2.23 -0.95 9.15; Mo -2.23 1.78 9.15; Mo 2.23 1.78 9.15; Mo 4.46 3.59 7.85; Mo -2.22 3.61 -8.93; Mo 2.23 3.61 -8.93; Mo -2.23 -3.68 9.15; Mo 2.23 -3.68 9.15; Mo 0.01 -0.95 -10.19; Mo 0.01 1.78 -10.19; Mo 0.00 -0.04 10.43; Mo 0.00 2.68 10.43; Mo 0.00 -2.78 10.43; Mo 0.01 -3.67 -10.19; Mo -4.45 -0.95 -10.19; Mo 4.46 1.78 -10.19; Mo -4.45 -0.04 10.43; Mo 4.46 2.68 10.43; Mo -4.45 -2.78 10.43; Mo -4.45 -3.67 -10.19; Mo -2.22 -0.02 -11.55; Mo 2.23 -0.02 -11.55; Mo -2.22 0.88 11.71; Mo 2.23 0.88 11.71; Mo -2.22 2.71 -11.55; Mo -2.22 -1.85 11.71; Mo 2.23 -1.85 11.71; Mo 2.23 2.71 -11.55; Mo -2.22 -2.75 -11.55; Mo 2.23 -2.75 -11.55; Mo -2.22 3.61 11.71; Mo 2.23 3.61 11.71; Mo 0.01 -0.95 -12.90; Mo 0.01 1.78 -12.90; Mo 0.01 -3.67 -12.90; Mo -4.45 -0.95 -12.90; Mo 4.46 1.78 -12.90; Mo -4.45 -3.67 -12.90"}, "run_times": ["relaxations with the learned potential PET-MAD, which propose the guest's sites, 3 runs (120 to 128 atoms): 70 to 100 s each on 16 vCPUs (AMD EPYC, Intel Xeon).", "r²SCAN relaxation, 9 runs (120 to 129 atoms): 168 to 1,458 s each on 8 vCPUs (AMD EPYC, Intel Xeon).", "r²SCAN single point, with a search for lower electronic states, in the DFT code, 6 runs (120 to 128 atoms): 340 to 1,483 s each on 16 vCPUs (AMD EPYC, Intel Xeon).", "PBEsol stresses of the perfect crystal, for its lattice, in the DFT code (1 atoms): 5 s on 16 vCPUs (AMD EPYC).", "PBEsol single point, with a search for lower electronic states, in the DFT code, 3 runs (120 to 128 atoms): 20 to 28 s each on one H100.", "PBEsol single point, with a search for lower electronic states, in the DFT code, 2 runs (120 to 128 atoms): 144 to 208 s each on 16 vCPUs (AMD EPYC).", "RPBE stresses of the perfect crystal, for its lattice, in the DFT code (1 atoms): 4 s on 16 vCPUs (AMD EPYC).", "RPBE single point, with a search for lower electronic states, in the DFT code, 3 runs (120 to 128 atoms): 100 to 302 s each on 16 vCPUs (AMD EPYC).", "RPBE single point, with a search for lower electronic states, in the DFT code, 2 runs (120 atoms): 19 to 54 s each on one H100.", "r²SCAN relaxation, in which at least one calculation stopped for want of memory, 4 runs: 344 to 614 s each on 8 vCPUs (AMD EPYC, Intel Xeon).", "r²SCAN relaxation (120 atoms): 177 s on 16 vCPUs (AMD EPYC).", "r²SCAN relaxation, 3 runs (120 to 121 atoms): 17 to 22 s each on one H100.", "r²SCAN single point, with a search for lower electronic states, in the DFT code (120 atoms): 69 s on one H200.", "r²SCAN single point, with a search for lower electronic states, in the DFT code (120 atoms): 79 s on one H100.", "PBEsol single point, with a search for lower electronic states, in the DFT code (120 atoms): 33 s on one H200.", "RPBE single point, with a search for lower electronic states, in the DFT code (120 atoms): 29 s on one H200."]}